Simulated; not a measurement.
{"material": "I4₁md TaAs(101) on R-3 CaSnF₆(01-12)", "family": "metals on semiconductors and insulators", "design": {"substrate": "CaSnF6", "film": "TaAs", "fit": 1}, "method": "One abrupt interface between two stoichiometric slabs in vacuum, at 0 K, with the film strained to the substrate. Indices are on the axes of each space group's standard setting. Each crystal was relaxed beforehand in r²SCAN+rVV10 in VASP. The learned potential PET-MAD ranked its faces and endings, and with D3 chose the arrangement, and but for magnetic metals and some other magnets set the film's thinning and inner displacements and each slab's far face, which DFT holds as they are. r²SCAN+rVV10 in our DFT code (PAW, 480 eV, dipole correction) relaxed up to 6 Å on each side of the interface, and the same atoms of each slab alone, for up to three pairs of endings. The values are those of the pair with the highest work of separation less the cost of its two cuts, which is the potential's less what the bare slabs gain in DFT. Band edges are those of the unstrained bulk crystals in HSE06, plus any spin–orbit shift from r²SCAN in VASP, lined up by the atoms' potentials in each slab's middle, and followed to the interface along any field there.", "check_against_measurements": {"summary": "The barriers were compared with published measurements on 249 pairs, whatever face was measured and with a pair's two barriers related by its measured gap, and were 0.45 eV off for electrons and 0.53 for holes (root mean square), with the largest misses on wide gaps. Their differences between two substrates under one metal beat predicting none, though for electrons only narrowly without the gaps of over 5 eV, but those between two metals on one substrate didn't: they were 0.44 eV off against 0.38, though 70% of those measured at 0.2 eV or more had the right sign. The works were compared with those of 62 pairs, mostly from liquid drops on ceramics or glass and then raised by 28% (the median by which the solid metals' calculated surface energies exceed their liquids' measured surface tensions), and were 0.76 J/m² too high on average, most of all on nitrides, SiC and diamond, and their differences were worse than predicting none (1.04 against 0.54 J/m²). The dipole is unchecked. Where two metals' barriers were calculated to differ by 0.65 eV or more, the measured difference was typically a third of that, so a ranking of metals is the calculation's, and may not hold in real contacts. The 25 electron barriers that were calculated at 0.6 eV or less, with 1.5 eV or more for holes, were 0.5 eV too low on average. About a fifth of the library was added after this comparison: most of its magnets, ordered alloys and semimetals, every crystal of over 24 atoms, and those with Pr, Nd or a noble gas. Eleven electron barriers with those metals, seven of them Cr's, were then 0.77 eV off, or 0.43 without Cr on BN, which was 2.2 eV too low. Three more were stopped unfinished.", "properties": {"electron barrier": {"bar": "missed, with an error in a change of substrate of 0.63 eV, against a bar of 0.40 and 1.31 for predicting no change", "least_change_taken_as_resolved": "0.65 eV"}, "hole barrier": {"bar": "missed, with an error in a change of substrate of 0.80 eV, against a bar of 0.40 and 1.71 for predicting no change", "least_change_taken_as_resolved": "0.8 eV"}}, "failed": {"a barrier's change between two metals on one substrate": "an error of 0.44 eV, against a bar of 0.40 and 0.38 for predicting no change", "work of separation": "an error in a change of 1.04 J/m², against a bar of 0.45 and 0.54 for predicting no change"}}, "known_limit": "Against measurements of liquid metals on crystals with a gap, this method's works of separation did worse than predicting no change. They are those of ideal, clean faces, and can be many times the measured ones, above all on diamond, SiC and nitrides. Our DFT code often warns that a k-mesh, which is shifted off Γ, lacks the crystal's symmetry. For 107 bulk crystals with that warning, the HSE06 gaps were within 0.1 eV of VASP's. Its effect on the slabs is untested.", "warnings": ["Nothing tests how far the two crystals would react in time, or whether this interface could be grown. Other faces, endings or oxygen contents can give very different values."], "caution": "Some of these results are doubtful; see the notes after them.", "substrate": {"formula": "CaSnF6", "space_group": "R-3", "lattice_lengths_A": [5.176, 5.176, 15.222], "face": "(01-12)", "cells_in_the_ending": 1, "outer_planes_before_relaxing": "F, F₂ at 1.2 Å, CaSn at 1.8 Å, F₂ at 2.4 Å (the cut goes through a plane of F₂, and leaves it partly filled, with F)", "on_the_relaxed_bare_face": "each element's outermost atom lies at a depth of 0.0 Å for F, 1.7 Å for Sn and 1.8 Å for Ca", "hse06_gap_eV": 7.97, "r2scan_rvv10_gap_without_spin_orbit_coupling_eV": 6.47, "spin_orbit_coupling_included": true, "bare_ionisation_energy_eV": 11.69, "bare_electron_affinity_eV": 3.72}, "film": {"formula": "TaAs", "space_group": "I4_1md", "lattice_lengths_A": [3.437, 3.437, 11.67], "face": "(101)", "cells_in_the_ending": 1, "outer_planes_before_relaxing": "As, Ta at 0.6 Å, Ta at 1.4 Å, As at 2.5 Å", "on_the_relaxed_bare_face": "each element's outermost atom lies at a depth of 0.0 Å for As and 0.8 Å for Ta", "note": "The lattice lengths are the unstrained crystal's, and the bare levels the strained film's.", "bare_work_function_eV": 4.65}, "fit": "3 cells of TaAs(101) on 2 of CaSnF₆(01-12), with [1-3-1] along [20-2-1], in 61.0 Å² and 128 atoms; the film is strained by +0.4% and −3.2% in the plane and +1.1% along its normal", "values": {"electron_barrier_eV": 0.88, "hole_barrier_eV": 7.09, "work_of_separation_J_per_m2": 0.74, "shortest_distance_across_A": 2.15, "interface_dipole_eV": 0.05}, "standard_errors": {}, "definitions": {"electron_barrier_eV": "The substrate's conduction edge less the Fermi level.", "hole_barrier_eV": "The Fermi level less the substrate's valence edge.", "work_of_separation_J_per_m2": "The energy to part the interface into two relaxed slabs, with the film still strained.", "shortest_distance_across_A": "The shortest distance between an atom of the substrate and one of the film.", "interface_dipole_eV": "How far joining raises the film's levels against the substrate's, from where a common vacuum level puts them."}, "search": ["the learned potential PET-MAD, with D3's dispersion, relaxed 32 placings of 2 pairs of endings, and has a work of separation of 0.98 J/m² for this one", "CaSnF₆ ends, before relaxing and in one cell of its face, in F, F₂ at 1.2 Å, CaSn at 1.8 Å, F₂ at 2.4 Å (the cut goes through a plane of F₂, and leaves it partly filled, with F)", "TaAs ends, before relaxing and in one cell of its face, in As, Ta at 0.6 Å, Ta at 1.4 Å, As at 2.5 Å"], "other_endings": ["in the same DFT with TaAs ending in As, As at 0.8 Å, Ta at 1.4 Å, Ta at 2.2 Å, which ranks 0.54 J/m² behind: electron barrier 1.95 eV, hole barrier 6.02 eV, dipole −0.15 eV and work of separation 0.34 J/m², with a bare work function of 5.52 eV for TaAs and Ta–F nearest across (its joined cell's furthest atom, of F, moved 0.92 Å)"], "bonding": "shortest distance across 2.15 Å (Ta–F, the film's atom first); contacts within 1.17 times their covalent radii and 0.7 Å of both atoms' shortest: Ta–F 3.3 per nm² at 2.15–2.16 Å, As–Ca 3.3 per nm² at 3.12–3.14 Å", "structure": {"cell_A": [[5.176, 5.889, 0.0], [-5.176, 5.889, 0.0], [0.0, 0.0, 46.08]], "symbols": "F F F Ca Sn F F F F F F Ca Sn F F F F F F Ca Sn F F F F F F Ca Sn F F F F F F Ca Sn F F F F F F Ca Sn F F F F F F Ca Sn F F F F F F Ca Sn F F F F F F Ca Sn F F F F F F Ca Sn F F F As Ta Ta As As Ta Ta As As Ta Ta As As Ta Ta As As Ta Ta As As Ta Ta As As Ta Ta As As Ta Ta As As Ta Ta As As Ta Ta As As Ta Ta As As Ta Ta As", "substrate_atoms": 80, "positions_from_the_learned_potential_A": [[-1.66, 5.85, 6.5], [1.76, 3.86, 7.62], [-4.14, 6.58, 7.68], [0.06, 2.58, 8.3], [2.65, 5.56, 8.19], [-0.99, 10.34, 8.81], [-1.74, 7.27, 8.84], [1.89, 5.27, 10.0], [0.81, 2.3, 10.36], [-0.8, 6.19, 11.54], [-1.59, 8.91, 11.55], [2.59, 4.95, 12.13], [0.0, 2.01, 12.13], [-3.58, 6.89, 12.72], [0.8, 3.71, 12.73], [-0.79, 7.59, 13.92], [3.38, 4.59, 14.21], [1.79, 2.58, 15.4], [0.99, 5.29, 15.4], [0.0, 1.34, 15.99], [2.59, 4.28, 15.99], [-0.99, 9.16, 16.58], [-1.79, 5.99, 16.59], [1.79, 3.98, 17.78], [0.79, 0.97, 18.07], [-0.8, 10.74, 19.26], [-1.6, 7.57, 19.27], [2.59, 3.61, 19.86], [0.0, 0.67, 19.86], [1.54, 5.51, 20.57], [0.82, 2.34, 20.55], [-0.77, 6.24, 21.68], [-1.79, 8.95, 21.89], [-3.27, 7.04, 23.6], [1.04, 3.7, 23.45], [-0.12, 0.24, 23.75], [-2.36, 8.77, 23.74], [-0.71, 7.81, 24.21], [3.36, 4.75, 24.03], [-2.63, 8.76, 25.74], [3.51, 5.85, 6.5], [1.76, 9.75, 7.62], [1.03, 6.58, 7.68], [0.06, 8.47, 8.3], [-2.53, 5.56, 8.19], [-0.99, 4.45, 8.81], [3.44, 7.27, 8.84], [-3.29, 5.27, 10.0], [0.81, 8.19, 10.36], [4.38, 6.19, 11.54], [-1.59, 3.02, 11.55], [-2.59, 4.95, 12.13], [0.0, 7.9, 12.13], [1.6, 6.89, 12.72], [0.8, 9.6, 12.73], [-0.79, 1.7, 13.92], [-1.79, 4.59, 14.21], [1.79, 8.46, 15.4], [-4.18, 5.29, 15.4], [0.0, 7.23, 15.99], [-2.59, 4.28, 15.99], [-0.99, 3.27, 16.58], [3.39, 5.99, 16.59], [-3.38, 3.98, 17.78], [0.79, 6.86, 18.07], [-0.8, 4.85, 19.26], [3.58, 7.57, 19.27], [-2.59, 3.61, 19.86], [0.0, 6.56, 19.86], [-3.62, 5.53, 20.53], [0.83, 8.22, 20.54], [4.37, 6.32, 21.67], [-1.84, 3.26, 22.0], [1.83, 7.22, 23.28], [0.94, 10.05, 23.26], [0.18, 5.78, 23.62], [-2.67, 3.1, 23.77], [-1.14, 2.11, 24.55], [-1.7, 4.75, 24.23], [1.55, 8.87, 25.57], [1.18, 6.15, 39.58], [-0.53, 9.94, 38.25], [-0.54, 6.52, 37.6], [1.19, 8.42, 37.02], [1.19, 5.26, 36.1], [-0.54, 8.8, 35.03], [-0.54, 5.64, 34.21], [1.19, 7.46, 33.62], [1.19, 4.29, 32.82], [-0.53, 7.85, 31.69], [-0.54, 4.65, 30.89], [1.2, 6.48, 30.31], [-0.52, 9.21, 29.41], [-0.53, 6.78, 28.42], [1.32, 9.58, 27.56], [1.17, 5.61, 26.77], [4.63, 6.15, 39.58], [-2.26, 4.06, 38.25], [2.91, 6.52, 37.6], [-0.54, 2.53, 37.02], [-0.54, 11.15, 36.1], [-2.26, 2.91, 35.03], [2.91, 5.64, 34.21], [-0.54, 1.57, 33.62], [-0.54, 10.18, 32.82], [2.91, 7.84, 31.71], [2.93, 4.65, 30.89], [4.63, 6.49, 30.32], [-2.29, 3.28, 29.5], [2.93, 6.79, 28.38], [-0.54, 3.91, 27.79], [4.67, 5.51, 26.87], [-2.27, 6.15, 39.58], [1.19, 4.06, 38.25], [-3.99, 6.52, 37.6], [-2.26, 8.42, 37.02], [-2.26, 5.26, 36.1], [1.19, 2.91, 35.03], [-3.99, 5.64, 34.21], [-2.26, 7.46, 33.62], [-2.26, 4.29, 32.82], [1.19, 1.95, 31.72], [-4.0, 4.66, 30.9], [-2.27, 6.49, 30.31], [1.21, 3.3, 29.51], [-4.03, 6.82, 28.42], [2.81, 3.76, 27.62], [-2.29, 5.63, 26.93]], "relaxed_positions_A": [[-1.66, 5.85, 6.5], [1.76, 3.86, 7.62], [-4.14, 6.58, 7.68], [0.06, 2.58, 8.3], [2.65, 5.56, 8.19], [-0.99, 10.34, 8.81], [-1.74, 7.27, 8.84], [1.89, 5.27, 10.0], [0.81, 2.3, 10.36], [-0.8, 6.19, 11.54], [-1.59, 8.91, 11.55], [2.59, 4.95, 12.13], [0.0, 2.01, 12.13], [-3.58, 6.89, 12.72], [0.8, 3.71, 12.73], [-0.79, 7.59, 13.92], [3.38, 4.59, 14.21], [1.79, 2.58, 15.4], [0.99, 5.29, 15.4], [0.0, 1.34, 15.99], [2.59, 4.28, 15.99], [-0.99, 9.16, 16.58], [-1.79, 5.99, 16.59], [1.79, 3.98, 17.78], [0.79, 0.97, 18.07], [-0.8, 10.74, 19.26], [-1.6, 7.57, 19.27], [2.59, 3.61, 19.86], [0.0, 0.67, 19.86], [1.61, 5.55, 20.42], [0.8, 2.38, 20.44], [-0.67, 6.21, 21.68], [-1.84, 8.95, 21.85], [-3.31, 7.1, 23.49], [1.01, 3.77, 23.35], [-0.08, 0.22, 23.88], [-2.4, 8.83, 23.72], [-0.74, 7.88, 24.12], [3.34, 4.8, 23.93], [-2.68, 8.81, 25.69], [3.51, 5.85, 6.5], [1.76, 9.75, 7.62], [1.03, 6.58, 7.68], [0.06, 8.47, 8.3], [-2.53, 5.56, 8.19], [-0.99, 4.45, 8.81], [3.44, 7.27, 8.84], [-3.29, 5.27, 10.0], [0.81, 8.19, 10.36], [4.38, 6.19, 11.54], [-1.59, 3.02, 11.55], [-2.59, 4.95, 12.13], [0.0, 7.9, 12.13], [1.6, 6.89, 12.72], [0.8, 9.6, 12.73], [-0.79, 1.7, 13.92], [-1.79, 4.59, 14.21], [1.79, 8.46, 15.4], [-4.18, 5.29, 15.4], [0.0, 7.23, 15.99], [-2.59, 4.28, 15.99], [-0.99, 3.27, 16.58], [3.39, 5.99, 16.59], [-3.38, 3.98, 17.78], [0.79, 6.86, 18.07], [-0.8, 4.85, 19.26], [3.58, 7.57, 19.27], [-2.59, 3.61, 19.86], [0.0, 6.56, 19.86], [-3.57, 5.56, 20.41], [0.8, 8.26, 20.44], [4.47, 6.31, 21.68], [-1.89, 3.23, 21.94], [1.79, 7.24, 23.2], [0.94, 10.08, 23.16], [0.17, 5.83, 23.8], [-2.69, 3.1, 23.73], [-1.14, 2.13, 24.46], [-1.74, 4.76, 24.13], [1.49, 8.88, 25.48], [1.17, 6.13, 39.58], [-0.54, 9.92, 38.26], [-0.54, 6.5, 37.61], [1.18, 8.4, 37.02], [1.18, 5.24, 36.1], [-0.54, 8.78, 35.03], [-0.54, 5.61, 34.21], [1.18, 7.44, 33.62], [1.18, 4.27, 32.83], [-0.54, 7.84, 31.68], [-0.55, 4.65, 30.87], [1.2, 6.46, 30.3], [-0.53, 9.18, 29.41], [-0.55, 6.8, 28.43], [1.29, 9.51, 27.54], [1.16, 5.65, 26.77], [4.62, 6.13, 39.58], [-2.26, 4.03, 38.26], [2.91, 6.5, 37.61], [-0.54, 2.51, 37.02], [-0.54, 11.13, 36.1], [-2.27, 2.89, 35.03], [2.91, 5.61, 34.21], [-0.54, 1.55, 33.62], [-0.54, 10.16, 32.83], [2.9, 7.83, 31.7], [2.93, 4.63, 30.88], [4.63, 6.47, 30.31], [-2.29, 3.27, 29.49], [2.93, 6.83, 28.37], [-0.53, 3.9, 27.77], [4.67, 5.49, 26.91], [-2.28, 6.13, 39.58], [1.19, 4.03, 38.26], [-3.99, 6.5, 37.61], [-2.27, 8.4, 37.02], [-2.27, 5.24, 36.1], [1.18, 2.89, 35.03], [-3.99, 5.61, 34.21], [-2.27, 7.44, 33.62], [-2.27, 4.27, 32.83], [1.18, 1.95, 31.7], [-4.01, 4.64, 30.89], [-2.29, 6.47, 30.32], [1.19, 3.28, 29.5], [-4.01, 6.83, 28.42], [2.82, 3.77, 27.64], [-2.31, 5.6, 26.95]], "largest_force_eV_per_A": 0.078}, "notes_on_the_results": {"warnings": ["CaSnF₆'s bare levels, and so the dipole, are those of its partly filled plane, and may be far from a real surface's. So may the line-up, where the crystals hardly bond.", "TaAs has few states at its Fermi level, which its faces, strain or doping can therefore move, and it's calculated without spin–orbit coupling."]}, "run_times": ["structure search with the learned potential PET-MAD and D3 (128 atoms): 232 s on 16 vCPUs (AMD EPYC).", "r²SCAN+rVV10 potentials and edges of a bulk crystal in our DFT code (8 atoms): 6 s on 16 vCPUs (AMD EPYC).", "HSE06 band edges of a bulk crystal in our DFT code (8 atoms): 7 s on 16 vCPUs (AMD EPYC).", "r²SCAN+rVV10 relaxation of a slab in our DFT code, 5 runs (48 to 128 atoms): 60 to 395 s each on 16 vCPUs (AMD EPYC, Intel Xeon).", "r²SCAN+rVV10 single point of a slab in our DFT code, 2 runs (128 atoms): 441 to 684 s each on 60 vCPUs (Intel Xeon).", "r²SCAN+rVV10 single point of a slab in our DFT code, 3 runs (48 to 80 atoms): 89 to 473 s each on 16 vCPUs (AMD EPYC, Intel Xeon)."]}